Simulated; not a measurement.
{"reaction": "Ni(tmeda)Cl2 + AlH(CH3)2 → NiH(tmeda)Cl + Al(CH3)2Cl", "what": "Exchange of ligands in the gas: Cl on Ni changes places with H on the Al of AlH(CH3)2.", "abbreviations": {"tmeda": "tetramethylethylenediamine, C6H16N2"}, "about": "One reaction of two uncharged molecules in the gas. The first is a precursor for atomic layer or chemical vapour deposition, a fragment of one or the product of its earlier exchanges, and the other a co-reactant, etchant, by-product or radical that it may meet. Such reactions run where doses overlap, and are only analogues of those on a surface. The reaction was listed by rule, so the same pair may react faster in another way, and its molecules may never have been made. Each is taken as a monomer, though some, such as BH3 and many of Al's, dimerise. Formulas show which atoms are joined, and no multiple bonds.", "method": {"program": "PySCF 2.15.1, in Gaussian basis sets with density fitting. Elements beyond Kr have scalar-relativistic core potentials, and lighter ones no relativity.", "search": "The learned potential OrbMol-v2 searched each molecule's shapes, conformers and spins. It sought the path from random guesses with the bonds half made, and by drawing the free molecules together, and followed each saddle down on both sides. Isomers of one complex are taken to interconvert freely.", "structures": "The lowest few forms of each molecule and the lowest path's saddles were relaxed in ωB97X-D3(BJ), in def2-TZVP with def2-SVP on C and H. So were that path's intermediates, and the reactants' complex and the deepest one where the potential binds them by over 34 kJ/mol, in one whole spin. That functional also gave the harmonic vibrations (by finite differences), the dipoles, the Mayer bond orders and the Hirshfeld charges, whose free atoms are spherical, spin-restricted Hartree–Fock ones.", "energies": "Single points on those structures in def2-TZVPD, with no counterpoise correction. ωB97M-V is the main method, and each molecule has the spin that is lowest in it. Open shells are unrestricted, and so is a singlet saddle, pair's complex or molecule with a partly filled d shell, where ωB97X-D3(BJ) finds that lower. Those states were tested for stability only in that functional, from which the others start. The d⁰ molecules of Cr, Ru and Os were tested too, unless a doubt says otherwise, but are taken as open shells only where all four functionals prefer that by 8 kJ/mol or more, since exact exchange favours it. Other singlet molecules are restricted and untested. r²SCAN has no exact exchange, and usually puts barriers too low. Spin–orbit coupling is left out, but for the levels of free O, OH and halogen atoms, which are from separate first-order PBE0 runs in our DFT code.", "thermal_terms": "Ideal gases at 1 bar, of rigid rotors with unscaled harmonic vibrations, each in one conformer. The entropy of modes under about 100 cm⁻¹ is damped by Grimme's formula. All the methods share these terms.", "rates": "Transition-state theory from the free reactants over each saddle, with Eckart's tunnelling. That is in series with their meeting, as hard spheres 5 Å across, and with the products' parting, by detailed balance with such a meeting (or for a single product, with its falling apart at kT/h). They're forward rates, in the limit of high pressure, with any complex in a steady state. An error of 10 kJ/mol changes one eightfold at 300 °C. The shared entropies' error can be tenfold too, and isn't in the spread."}, "known_errors": ["Against measurements on small molecules, ωB97M-V missed three of our five marks. Its reaction enthalpies are off by 7 kJ/mol on average (8%) in 27 cases with no transition metal, which passed, and by 20 (24%) in 14 with one, which missed. Its 16 rates of abstraction are off threefold on average, which passed. Its 12 other rates are off twentyfold, and their changes between like cases by 106%, which missed. The worst are its only two of transition metals: Ti(NMe2)4 with NH3 is ten million times too slow, for no known reason, and Fe(CO)4 with H2, which changes spin, 20,000 times too fast. Its 20 activation energies are off by 7 kJ/mol (42%), which missed. In that order CCSD(T), which lacks that Ti case, is off by 6%, 16%, elevenfold, eightfold and 21%. Four more cases have no calculated rate. Nearly all the rates are of silanes and germanes, and none is of Mo, W, Ru, Rh or Ir, nor of an exchange between centres, a silylation, an addition to an oxo or a transfer of O.", "In 47 random cases with a rate, most of them small, a separate search from other random starts gave one over ten times higher in 1 (2%), by 300,000 times, and over ten times lower in 2.", "DFT refines only the potential's lowest saddle for a stage, unless that fails. "], "molecules": {"Ni(tmeda)Cl2": {"spin": "triplet", "reacting_bonds": ["Ni–Cl 2.21 Å, order 0.83"], "charges_e": ["Ni +0.28"], "dipole_D": 8.09, "symmetry_number": 2}, "AlH(CH3)2": {"spin": "singlet", "reacting_bonds": ["Al–H 1.59 Å, order 0.94"], "charges_e": ["Al +0.55"], "dipole_D": 0.75, "symmetry_number": 2}, "NiH(tmeda)Cl": {"spin": "triplet", "other_spins_over_it_kJ_mol": {"singlet": {"ωB97M-V": 5.5, "PW6B95-D3(BJ)": 1.2, "PBE0-D3(BJ)": 8.5, "r²SCAN-D4": -13.3}}, "reacting_bonds": ["Ni–H 1.56 Å, order 0.90"], "charges_e": ["Ni +0.18"], "dipole_D": 7.26, "symmetry_number": 1}, "Al(CH3)2Cl": {"spin": "singlet", "reacting_bonds": ["Al–Cl 2.11 Å, order 1.14"], "charges_e": ["Al +0.58"], "dipole_D": 2.18, "symmetry_number": 2}}, "reaction_enthalpy_at_298_K_kJ_mol": {"ωB97M-V": -4.0, "PW6B95-D3(BJ)": -1.0, "PBE0-D3(BJ)": -2.9, "r²SCAN-D4": -8.9, "range": "7.9 kJ/mol, of values near zero", "signs": "too near zero to tell"}, "of_which_zero_point_kJ_mol": 0.5, "reaction_entropy_at_298_K_J_mol_K": 9.3, "ωB97M-V_reaction_free_energy_at_1_bar_kJ_mol": {"100 °C": -7.5, "200 °C": -8.5, "300 °C": -9.6, "400 °C": -10.6}, "paths": [{"whole_spin": "triplet", "tries": 88, "path": "The lowest found. A lower one may exist.", "stages": [{"no_barrier": "On the potential the free reactants can fall together into an intermediate with both the old and the new bonds with no barrier. ωB97X-D3(BJ) single points at 24 places on that approach, from +4 to -146 kJ/mol over those molecules in their lowest spins, show none over 4 kJ/mol, though one between two of them wouldn't show, and that functional and basis tend to bind more than ωB97M-V does."}, {"no_barrier": "On the potential the free products can fall together into an intermediate with both the old and the new bonds with no barrier. ωB97X-D3(BJ) single points at 23 places on that approach, from +6 to -151 kJ/mol over those molecules in their lowest spins, show none over 4 kJ/mol, though one between two of them wouldn't show, and that functional and basis tend to bind more than ωB97M-V does."}], "lowest_complexes_found": [{"what": "an intermediate with both the old and the new bonds", "enthalpy_over_the_free_reactants_at_298_K_kJ_mol": {"ωB97M-V": -133.2, "PW6B95-D3(BJ)": -138.9, "PBE0-D3(BJ)": -136.1, "r²SCAN-D4": -143.3, "range": "10.1 kJ/mol, 7% of their mean size", "signs": "agree"}, "entropy_at_298_K_J_mol_K": -185.9, "parting": ["Ni–Cl 2.53 Å, order 0.35", "Al–H 1.71 Å, order 0.46"], "forming": ["Ni–H 1.68 Å, order 0.47", "Al–Cl 2.22 Å, order 0.77"], "other_bonds_between_the_two": ["Ni–Al 2.75 Å, order 0.19"], "charge_on_the_first_reactants_atoms_e": 0.16, "spin_on_them": 1.93}, {"what": "the reactants' complex", "enthalpy_over_the_free_reactants_at_298_K_kJ_mol": {"ωB97M-V": -87.5, "PW6B95-D3(BJ)": -90.5, "PBE0-D3(BJ)": -92.2, "r²SCAN-D4": -91.9, "range": "4.7 kJ/mol, 5% of their mean size", "signs": "agree"}, "entropy_at_298_K_J_mol_K": -182.0, "parting": ["Ni–Cl 2.28 Å, order 0.65", "Al–H 1.62 Å, order 0.84"], "forming": ["Ni–H 3.89 Å, order 0.00", "Al–Cl 2.38 Å, order 0.52"], "charge_on_the_first_reactants_atoms_e": 0.32, "spin_on_them": 2.0}]}], "rates": {"no_saddle": "The methods enter only by the reaction's free energy, so their agreement says nothing of the rate's error.", "°C": [100, 200, 300, 400], "log10_rate_constant_cm3_per_molecule_and_s": {"ωB97M-V": [-9.5, -9.5, -9.5, -9.4], "PW6B95-D3(BJ)": [-9.6, -9.5, -9.5, -9.5], "PBE0-D3(BJ)": [-9.6, -9.5, -9.5, -9.4], "r²SCAN-D4": [-9.5, -9.5, -9.4, -9.4], "range": [0.1, 0.0, 0.1, 0.1]}, "ωB97M-V_log10_chance_per_collision": [0.0, -0.1, -0.1, -0.1], "ωB97M-V_limited_at_300_°C_by": "the reactants' meeting, so this is only a ceiling, and the need to line up can make the real rate far lower"}, "doubts": ["Some of these results are doubtful; see the notes after them."], "notes_on_the_results": {"doubts": ["NiH(tmeda)Cl is lower as a singlet in r²SCAN-D4 (13 kJ/mol), but every method's values are for the triplet."]}, "run_times": ["search over shapes, conformers and spins, with the learned potential OrbMol-v2, 2 runs (27 atoms): 116 to 150 s each on 16 vCPUs (AMD EPYC).", "ωB97X-D3(BJ) relaxations and vibrations, and single points in four functionals, in PySCF, 2 runs (27 atoms): 5,144 to 5,583 s each on 16 vCPUs (AMD EPYC, Intel Xeon).", "search over shapes, conformers and spins, with the learned potential OrbMol-v2, 2 runs (10 atoms): 15 to 28 s each on 4 vCPUs (AMD EPYC).", "ωB97X-D3(BJ) relaxations and vibrations, and single points in four functionals, in PySCF, 2 runs (10 atoms): 106 to 141 s each on 4 vCPUs (AMD EPYC).", "search for a reaction's path, with the learned potential OrbMol-v2 (37 atoms): 1,537 s on 16 vCPUs (AMD EPYC).", "ωB97X-D3(BJ) single points along a path, in PySCF, 2 runs (37 atoms): 4,867 to 5,265 s each on 32 vCPUs (AMD EPYC).", "ωB97X-D3(BJ) relaxation of a complex, its vibrations, and single points in four functionals, in PySCF, 2 runs (37 atoms): 9,105 to 10,451 s each on 32 vCPUs (Intel Xeon)."]}